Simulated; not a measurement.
{"material": "Pmc2₁ ScAlN₂(100) [wurtzite (11-20)] on 4H SiC(10-10)", "family": "junctions of semiconductors and insulators", "design": {"substrate": "SiC 4H", "film": "ScAlN2", "fit": 1}, "method": "One abrupt interface between two stoichiometric slabs in vacuum, at 0 K, with the film strained to the substrate. Indices are on the axes of each space group's standard setting. Each crystal was relaxed beforehand in r²SCAN+rVV10 in VASP. The learned potential PET-MAD ranked its faces and endings, and with D3 chose the arrangement, and but for magnetic metals and some other magnets set the film's thinning and inner displacements and each slab's far face, which DFT holds as they are. r²SCAN+rVV10 in our DFT code (PAW, 480 eV, dipole correction) relaxed up to 6 Å on each side of the interface, and the same atoms of each slab alone, for up to three pairs of endings. The values are those of the pair with the highest work of separation less the cost of its two cuts, which is the potential's less what the bare slabs gain in DFT. Band edges are those of the unstrained bulk crystals in HSE06, plus any spin–orbit shift from r²SCAN in VASP, lined up by the atoms' potentials in each slab's middle, and followed to the interface along any field there.", "check_against_measurements": {"summary": "The valence offsets were compared with published measurements on 103 pairs, whatever face was measured, and the conduction offsets on 40, many of them derived from measured gaps. They were 0.91 and 0.93 eV off (root mean square). Half of the valence offsets were within 0.38 eV, but 19 missed by over 1 eV, and the worst by 3.9 eV. Sorted afterwards, those with a face that is said to be made neutral by a partly filled plane, or with a warning of a field, did no better than predicting no change, and those with a gap of over 6 eV were about 1.2 eV off. The work and the dipole are unchecked. About a fifth of the library was added after this comparison: most of its magnets, ordered alloys and semimetals, every crystal of over 24 atoms, and those with Pr, Nd or a noble gas.", "properties": {"valence offset": {"bar": "missed, with a mean error in a change of 0.92 eV, against a bar of 0.35 and 1.76 for predicting no change", "least_change_taken_as_resolved": "0.95 eV"}, "conduction offset": {"bar": "missed, with a mean error in a change of 0.70 eV, against a bar of 0.35 and 1.42 for predicting no change", "least_change_taken_as_resolved": "0.95 eV"}}}, "warnings": ["Under this face, ScAlN₂'s ordered cell has planes with unlike shares of Sc and Al, where a random alloy's are alike. So its bare levels and the values belong to this ordering and ending, and needn't be the alloy's.", "ScAlN₂ is a small ordered cell, which stands for a crystal whose mixed atoms are usually disordered. Its gap and band edges may differ from a random one's by a few tenths of an eV.", "Nothing tests how far the two crystals would react in time, or whether this interface could be grown. Other faces, endings or oxygen contents can give very different values."], "caution": "Some of these results are doubtful; see the notes after them.", "substrate": {"formula": "SiC", "space_group": "P6_3mc (4H)", "lattice_lengths_A": [3.074, 3.074, 10.063], "face": "(10-10)", "cells_in_the_ending": 1, "outer_planes_before_relaxing": "SiC, Si₂C₂ at 0.9 Å, SiC at 1.8 Å, SiC at 2.7 Å", "on_the_relaxed_bare_face": "each element's outermost atom lies at a depth of 0.0 Å for C and 0.1 Å for Si", "hse06_gap_eV": 3.14, "r2scan_rvv10_gap_without_spin_orbit_coupling_eV": 2.57, "spin_orbit_coupling_included": false, "bare_ionisation_energy_eV": 6.4, "bare_electron_affinity_eV": 3.25}, "film": {"formula": "ScAlN2", "space_group": "Pmc2_1", "lattice_lengths_A": [3.322, 5.916, 4.934], "face": "(100)", "cells_in_the_ending": 1, "outer_planes_before_relaxing": "Al₂N₂, Sc₂N₂ at 1.7 Å", "on_the_relaxed_bare_face": "each element's outermost atom lies at a depth of 0.0 Å for N, 0.3 Å for Al and 1.5 Å for Sc", "note": "The lattice lengths are the unstrained crystal's, and the bare levels the strained film's.", "hse06_gap_eV": 4.21, "r2scan_rvv10_gap_without_spin_orbit_coupling_eV": 3.37, "spin_orbit_coupling_included": false, "bare_ionisation_energy_eV": 6.85, "bare_electron_affinity_eV": 2.64}, "fit": "2 cells of ScAlN₂(100) on 2 of SiC(10-10), with [010] along [1-210], in 61.9 Å² and 208 atoms; the film is strained by +3.9% and +2.0% in the plane and −2.1% along its normal", "values": {"valence_offset_eV": -0.89, "conduction_offset_eV": 0.18, "work_of_separation_J_per_m2": 2.58, "shortest_distance_across_A": 1.56, "interface_dipole_eV": -0.44, "alignment": "straddling (type I), with the lower conduction edge in SiC and the higher valence edge in SiC"}, "standard_errors": {}, "definitions": {"valence_offset_eV": "The film's valence edge less the substrate's.", "conduction_offset_eV": "The film's conduction edge less the substrate's.", "work_of_separation_J_per_m2": "The energy to part the interface into two relaxed slabs, with the film still strained.", "shortest_distance_across_A": "The shortest distance between an atom of the substrate and one of the film.", "interface_dipole_eV": "How far joining raises the film's levels against the substrate's, from where a common vacuum level puts them."}, "search": ["the learned potential PET-MAD, with D3's dispersion, relaxed 32 placings of 2 pairs of endings, and has a work of separation of 2.67 J/m² for this one", "SiC ends, before relaxing and in one cell of its face, in SiC, Si₂C₂ at 0.9 Å, SiC at 1.8 Å, SiC at 2.7 Å", "ScAlN₂ ends, before relaxing and in one cell of its face, in Al₂N₂, Sc₂N₂ at 1.7 Å", "ScAlN₂'s indices are on its ordered cell's axes, and its (100) is the (11-20) face of its parent wurtzite"], "other_endings": ["in the same DFT with ScAlN₂ ending in Sc₂N₂, Al₂N₂ at 1.7 Å, which ranks 0.09 J/m² behind: valence offset −1.21 eV, conduction offset −0.14 eV, dipole −3.59 eV and work of separation 2.49 J/m², with a bare ionisation energy of 4.02 eV for ScAlN₂ and N–C nearest across (its joined cell's furthest atom, of N, moved 1.01 Å; less sure, for states deep in a bare slab's gap)"], "bonding": "shortest distance across 1.56 Å (N–C, the film's atom first); contacts within 1.17 times their covalent radii and 0.7 Å of both atoms' shortest: N–C 3.2 per nm² at 1.56–1.59 Å, N–Si 3.2 per nm² at 1.75–1.83 Å, Al–C 4.8 per nm² at 2.04–2.28 Å, Al–Si 3.2 per nm² at 2.37–2.62 Å, Sc–Si 1.6 per nm² at 3.12 Å", "structure": {"cell_A": [[6.148, 0.0, 0.0], [0.0, 10.063, 0.0], [0.0, 0.0, 50.4]], "symbols": "Si C Si Si C C Si C Si C Si Si C C Si C Si C Si Si C C Si C Si C Si Si C C Si C Si C Si Si C C Si C Si C Si Si C C Si C Si C Si Si C C Si C Si C Si Si C C Si C Si C Si Si C C Si C Si C Si Si C C Si C Si C Si Si C C Si C Si C Si Si C C Si C Si C Si Si C C Si C Si C Si Si C C Si C Sc Sc N N Al Al N N Sc Sc N N Al Al N N Sc Sc N N Al Al N N Sc Sc N N Al Al N N Sc Sc N N Al Al N N Sc Sc N N Al Al N N Sc Sc N N Al Al N N Sc Sc N N Al Al N N Sc Sc N N Al Al N N Sc Sc N N Al Al N N Sc Sc N N Al Al N N Sc Sc N N Al Al N N", "substrate_atoms": 112, "positions_from_the_learned_potential_A": [[1.54, 2.4, 6.94], [1.54, 0.69, 6.88], [3.07, 9.98, 7.49], [3.07, 5.07, 7.79], [3.07, 8.19, 7.72], [3.07, 3.26, 7.5], [1.54, 7.62, 8.46], [1.54, 5.69, 8.53], [0.0, 2.47, 9.44], [6.15, 0.63, 9.4], [1.54, 0.0, 10.28], [1.54, 5.05, 10.34], [1.54, 8.18, 10.31], [1.54, 3.17, 10.26], [3.07, 7.58, 11.17], [3.07, 5.66, 11.18], [1.54, 2.52, 12.07], [1.54, 0.62, 12.07], [3.07, 0.0, 12.96], [3.07, 5.03, 12.96], [3.07, 8.18, 12.96], [3.07, 3.15, 12.96], [1.54, 7.55, 13.84], [1.54, 5.66, 13.84], [0.0, 2.52, 14.73], [0.0, 0.62, 14.73], [1.54, 0.0, 15.62], [1.54, 5.03, 15.62], [1.54, 8.18, 15.62], [1.54, 3.15, 15.62], [3.07, 7.55, 16.51], [3.07, 5.66, 16.51], [1.54, 2.52, 17.39], [1.54, 0.62, 17.39], [3.07, 0.0, 18.28], [3.07, 5.03, 18.28], [3.07, 8.18, 18.28], [3.07, 3.15, 18.28], [1.54, 7.55, 19.17], [1.54, 5.66, 19.17], [0.02, 2.52, 20.08], [6.13, 0.63, 20.05], [1.5, 0.03, 20.97], [1.56, 5.02, 20.92], [1.5, 8.2, 20.91], [1.56, 3.13, 21.03], [3.04, 7.53, 21.73], [3.1, 5.64, 21.78], [1.54, 2.52, 22.9], [1.44, 0.64, 22.8], [6.02, 0.05, 23.68], [0.14, 5.05, 23.56], [6.06, 8.22, 23.58], [0.0, 3.2, 23.71], [1.51, 7.56, 24.41], [1.66, 5.7, 24.51], [4.61, 2.4, 6.94], [4.61, 0.69, 6.88], [6.15, 9.98, 7.49], [6.15, 5.07, 7.79], [6.15, 8.19, 7.72], [6.15, 3.26, 7.5], [4.61, 7.62, 8.46], [4.61, 5.69, 8.53], [3.07, 2.47, 9.44], [3.07, 0.63, 9.4], [4.61, 0.0, 10.28], [4.61, 5.05, 10.34], [4.61, 8.18, 10.31], [4.61, 3.17, 10.26], [6.15, 7.58, 11.17], [6.15, 5.66, 11.18], [4.61, 2.52, 12.07], [4.61, 0.62, 12.07], [6.15, 0.0, 12.96], [6.15, 5.03, 12.96], [6.15, 8.18, 12.96], [6.15, 3.15, 12.96], [4.61, 7.55, 13.84], [4.61, 5.66, 13.84], [3.07, 2.52, 14.73], [3.07, 0.62, 14.73], [4.61, 0.0, 15.62], [4.61, 5.03, 15.62], [4.61, 8.18, 15.62], [4.61, 3.15, 15.62], [6.15, 7.55, 16.51], [6.15, 5.66, 16.51], [4.61, 2.52, 17.39], [4.61, 0.62, 17.39], [6.15, 0.0, 18.28], [6.15, 5.03, 18.28], [6.15, 8.18, 18.28], [6.15, 3.15, 18.28], [4.61, 7.55, 19.17], [4.61, 5.66, 19.17], [3.08, 2.52, 20.08], [3.05, 0.63, 20.07], [4.59, 0.02, 20.94], [4.65, 5.03, 20.93], [4.59, 8.19, 20.92], [4.63, 3.15, 20.96], [6.14, 7.56, 21.79], [0.05, 5.68, 21.79], [4.66, 2.55, 22.75], [4.57, 0.66, 22.7], [3.0, 10.04, 23.56], [3.1, 4.99, 23.54], [2.98, 8.18, 23.43], [3.17, 3.11, 23.76], [4.47, 7.51, 24.23], [4.69, 5.65, 24.31], [0.46, 6.04, 43.52], [2.48, 3.53, 43.52], [0.51, 3.08, 43.35], [2.44, 5.6, 43.35], [5.54, 3.58, 41.89], [3.55, 1.07, 41.89], [5.38, 5.5, 41.94], [3.71, 2.98, 41.95], [0.4, 6.04, 40.27], [2.53, 3.53, 40.27], [0.35, 3.18, 40.23], [2.58, 5.7, 40.23], [5.5, 3.62, 38.64], [3.58, 1.11, 38.64], [5.38, 5.52, 38.64], [3.7, 3.02, 38.64], [0.4, 6.05, 37.01], [2.53, 3.54, 37.02], [0.35, 3.19, 37.02], [2.58, 5.72, 37.02], [5.5, 3.62, 35.39], [3.58, 1.11, 35.39], [5.38, 5.52, 35.39], [3.7, 3.02, 35.39], [0.4, 6.05, 33.76], [2.53, 3.54, 33.77], [0.35, 3.19, 33.76], [2.58, 5.72, 33.76], [5.5, 3.62, 32.14], [3.58, 1.11, 32.14], [5.38, 5.52, 32.14], [3.7, 3.02, 32.14], [0.4, 6.05, 30.51], [2.53, 3.54, 30.52], [0.35, 3.19, 30.51], [2.58, 5.72, 30.51], [5.49, 3.61, 28.87], [3.6, 1.12, 28.91], [5.39, 5.5, 28.82], [3.67, 3.01, 28.79], [0.35, 6.01, 27.12], [2.48, 3.46, 27.12], [0.31, 3.09, 27.19], [2.43, 5.6, 27.53], [5.39, 3.35, 25.59], [3.64, 0.9, 25.64], [4.95, 5.16, 25.76], [3.53, 2.75, 25.27], [0.46, 1.01, 43.52], [2.48, 8.56, 43.52], [0.51, 8.12, 43.35], [2.44, 0.57, 43.35], [5.54, 8.61, 41.89], [3.55, 6.1, 41.89], [5.38, 0.47, 41.94], [3.71, 8.01, 41.95], [0.4, 1.01, 40.27], [2.53, 8.56, 40.27], [0.35, 8.21, 40.23], [2.58, 0.67, 40.23], [5.5, 8.65, 38.64], [3.58, 6.15, 38.64], [5.38, 0.49, 38.64], [3.7, 8.05, 38.64], [0.4, 1.02, 37.01], [2.53, 8.57, 37.02], [0.35, 8.22, 37.02], [2.58, 0.69, 37.02], [5.5, 8.65, 35.39], [3.58, 6.15, 35.39], [5.38, 0.49, 35.39], [3.7, 8.05, 35.39], [0.4, 1.02, 33.76], [2.53, 8.57, 33.77], [0.35, 8.22, 33.76], [2.58, 0.69, 33.76], [5.5, 8.65, 32.14], [3.58, 6.15, 32.14], [5.38, 0.49, 32.14], [3.7, 8.05, 32.14], [0.4, 1.02, 30.51], [2.53, 8.57, 30.52], [0.35, 8.22, 30.51], [2.58, 0.69, 30.51], [5.5, 8.67, 29.0], [3.58, 6.12, 28.97], [5.41, 0.51, 28.84], [3.71, 8.04, 28.89], [0.51, 1.0, 27.24], [2.59, 8.57, 27.23], [0.52, 8.23, 27.59], [2.68, 0.66, 27.27], [5.85, 8.64, 26.04], [3.34, 6.03, 26.03], [5.67, 0.36, 25.44], [4.2, 7.78, 25.92]], "relaxed_positions_A": [[1.54, 2.4, 6.94], [1.54, 0.69, 6.88], [3.07, 9.98, 7.49], [3.07, 5.07, 7.79], [3.07, 8.19, 7.72], [3.07, 3.26, 7.5], [1.54, 7.62, 8.46], [1.54, 5.69, 8.53], [0.0, 2.47, 9.44], [6.15, 0.63, 9.4], [1.54, 0.0, 10.28], [1.54, 5.05, 10.34], [1.54, 8.18, 10.31], [1.54, 3.17, 10.26], [3.07, 7.58, 11.17], [3.07, 5.66, 11.18], [1.54, 2.52, 12.07], [1.54, 0.62, 12.07], [3.07, 0.0, 12.96], [3.07, 5.03, 12.96], [3.07, 8.18, 12.96], [3.07, 3.15, 12.96], [1.54, 7.55, 13.84], [1.54, 5.66, 13.84], [0.0, 2.52, 14.73], [0.0, 0.62, 14.73], [1.54, 0.0, 15.62], [1.54, 5.03, 15.62], [1.54, 8.18, 15.62], [1.54, 3.15, 15.62], [3.07, 7.55, 16.51], [3.07, 5.66, 16.51], [1.54, 2.52, 17.39], [1.54, 0.62, 17.39], [3.07, 0.0, 18.28], [3.07, 5.03, 18.28], [3.07, 8.18, 18.28], [3.07, 3.15, 18.28], [1.54, 7.55, 19.17], [1.54, 5.66, 19.17], [0.02, 2.52, 20.08], [6.14, 0.63, 20.05], [1.5, 0.02, 20.97], [1.56, 5.02, 20.93], [1.5, 8.2, 20.92], [1.56, 3.13, 21.03], [3.04, 7.53, 21.74], [3.1, 5.64, 21.79], [1.53, 2.5, 22.9], [1.44, 0.63, 22.79], [6.02, 0.05, 23.68], [0.14, 5.04, 23.57], [6.07, 8.21, 23.59], [0.01, 3.19, 23.71], [1.52, 7.56, 24.46], [1.66, 5.67, 24.54], [4.61, 2.4, 6.94], [4.61, 0.69, 6.88], [6.15, 9.98, 7.49], [6.15, 5.07, 7.79], [6.15, 8.19, 7.72], [6.15, 3.26, 7.5], [4.61, 7.62, 8.46], [4.61, 5.69, 8.53], [3.07, 2.47, 9.44], [3.07, 0.63, 9.4], [4.61, 0.0, 10.28], [4.61, 5.05, 10.34], [4.61, 8.18, 10.31], [4.61, 3.17, 10.26], [6.15, 7.58, 11.17], [6.15, 5.66, 11.18], [4.61, 2.52, 12.07], [4.61, 0.62, 12.07], [6.15, 0.0, 12.96], [6.15, 5.03, 12.96], [6.15, 8.18, 12.96], [6.15, 3.15, 12.96], [4.61, 7.55, 13.84], [4.61, 5.66, 13.84], [3.07, 2.52, 14.73], [3.07, 0.62, 14.73], [4.61, 0.0, 15.62], [4.61, 5.03, 15.62], [4.61, 8.18, 15.62], [4.61, 3.15, 15.62], [6.15, 7.55, 16.51], [6.15, 5.66, 16.51], [4.61, 2.52, 17.39], [4.61, 0.62, 17.39], [6.15, 0.0, 18.28], [6.15, 5.03, 18.28], [6.15, 8.18, 18.28], [6.15, 3.15, 18.28], [4.61, 7.55, 19.17], [4.61, 5.66, 19.17], [3.08, 2.52, 20.09], [3.05, 0.63, 20.07], [4.6, 0.01, 20.94], [4.64, 5.03, 20.94], [4.6, 8.18, 20.92], [4.63, 3.15, 20.96], [6.13, 7.56, 21.8], [0.05, 5.68, 21.81], [4.66, 2.54, 22.75], [4.57, 0.65, 22.7], [3.01, 10.03, 23.59], [3.09, 4.98, 23.55], [2.99, 8.17, 23.45], [3.16, 3.11, 23.76], [4.48, 7.51, 24.25], [4.69, 5.63, 24.33], [0.44, 6.06, 43.53], [2.46, 3.54, 43.54], [0.49, 3.1, 43.37], [2.42, 5.61, 43.37], [5.52, 3.6, 41.91], [3.53, 1.08, 41.91], [5.36, 5.51, 41.96], [3.69, 2.99, 41.96], [0.38, 6.06, 40.29], [2.52, 3.54, 40.29], [0.33, 3.19, 40.25], [2.57, 5.71, 40.25], [5.49, 3.64, 38.66], [3.56, 1.13, 38.66], [5.36, 5.53, 38.66], [3.68, 3.04, 38.66], [0.38, 6.07, 37.03], [2.51, 3.55, 37.03], [0.33, 3.2, 37.03], [2.56, 5.74, 37.03], [5.49, 3.64, 35.41], [3.56, 1.13, 35.41], [5.36, 5.53, 35.41], [3.68, 3.04, 35.41], [0.38, 6.07, 33.78], [2.51, 3.55, 33.78], [0.33, 3.2, 33.78], [2.56, 5.74, 33.78], [5.49, 3.64, 32.16], [3.56, 1.13, 32.16], [5.36, 5.53, 32.16], [3.68, 3.04, 32.16], [0.38, 6.07, 30.53], [2.51, 3.55, 30.53], [0.33, 3.2, 30.53], [2.56, 5.74, 30.53], [5.47, 3.62, 28.87], [3.58, 1.14, 28.92], [5.38, 5.53, 28.84], [3.64, 3.04, 28.81], [0.32, 6.02, 27.13], [2.47, 3.47, 27.1], [0.3, 3.08, 27.22], [2.41, 5.64, 27.55], [5.4, 3.34, 25.6], [3.64, 0.91, 25.67], [4.94, 5.14, 25.79], [3.51, 2.75, 25.27], [0.44, 1.02, 43.53], [2.46, 8.57, 43.54], [0.49, 8.13, 43.37], [2.42, 0.58, 43.37], [5.52, 8.63, 41.91], [3.53, 6.11, 41.91], [5.36, 0.48, 41.96], [3.69, 8.03, 41.96], [0.38, 1.02, 40.29], [2.52, 8.57, 40.29], [0.33, 8.23, 40.25], [2.57, 0.68, 40.25], [5.49, 8.67, 38.66], [3.56, 6.16, 38.66], [5.36, 0.5, 38.66], [3.68, 8.07, 38.66], [0.38, 1.04, 37.03], [2.51, 8.59, 37.03], [0.33, 8.23, 37.03], [2.56, 0.71, 37.03], [5.49, 8.67, 35.41], [3.56, 6.16, 35.41], [5.36, 0.5, 35.41], [3.68, 8.07, 35.41], [0.38, 1.04, 33.78], [2.51, 8.59, 33.78], [0.33, 8.23, 33.78], [2.56, 0.71, 33.78], [5.49, 8.67, 32.16], [3.56, 6.16, 32.16], [5.36, 0.5, 32.16], [3.68, 8.07, 32.16], [0.38, 1.04, 30.53], [2.51, 8.59, 30.53], [0.33, 8.23, 30.53], [2.56, 0.71, 30.53], [5.48, 8.7, 29.01], [3.56, 6.15, 28.98], [5.39, 0.55, 28.88], [3.7, 8.06, 28.93], [0.51, 0.97, 27.26], [2.57, 8.56, 27.22], [0.51, 8.32, 27.63], [2.68, 0.66, 27.3], [5.88, 8.64, 26.04], [3.34, 6.02, 26.05], [5.65, 0.36, 25.45], [4.23, 7.76, 25.96]], "largest_force_eV_per_A": 0.067}, "notes_on_the_results": {"warnings": ["Alone, the slab of SiC has states deep in its gap, as a face that isn't fully reconstructed does. Its bare levels, the dipole and the work may therefore be far from a real surface's, and so may the line-up where the crystals hardly bond.", "Alone, the slab of ScAlN₂ has states deep in its gap, as a face that isn't fully reconstructed does. Its bare levels, the dipole and the work may therefore be far from a real surface's, and so may the line-up where the crystals hardly bond."]}, "run_times": ["structure search with the learned potential PET-MAD and D3 (208 atoms): 621 s on 16 vCPUs (AMD EPYC).", "r²SCAN+rVV10 potentials and edges of a bulk crystal in our DFT code, 2 runs (8 atoms): 4 to 9 s each on 16 vCPUs (AMD EPYC).", "HSE06 band edges of a bulk crystal in our DFT code, 2 runs (8 atoms): 5 to 6 s each on 16 vCPUs (AMD EPYC).", "r²SCAN+rVV10 relaxation of a slab in our DFT code, 5 runs (96 to 208 atoms): 121 to 1,379 s each on 16 vCPUs (Intel Xeon).", "r²SCAN+rVV10 single point of a slab in our DFT code, 5 runs (96 to 208 atoms): 38 to 209 s each on 16 vCPUs (AMD EPYC, Intel Xeon)."]}